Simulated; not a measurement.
{"formula": "Ba7Ta3O15", "space_group": "P1", "property": "spontaneous polarisation and its reversal", "method": {"name": "r²SCAN, with a search for a non-polar structure from which the Berry phase could be followed, at 0 K", "program": "The DFT code, with our own scripts for that search", "known_error": "The error of these figures isn't known, since our tests against measurement counted no such run."}, "notes": ["References were sought only in the crystal's primitive cell. An antipolar order that needs a larger cell wasn't tried, and could lie far lower, even below the crystal.", "The search can miss a real ferroelectric, as in our tests it did NaNO₂, which reverses by turning its groups.", "The values leave out spin–orbit coupling.", "The remaining notes are on the crystal's structure and ground state.", "Where the moments lie on non-metals, the gap in r²SCAN can be far narrower than a hybrid functional's.", "r²SCAN can choose the wrong magnetic order, or give one to a crystal that really has none."], "caution": "Some of these results are doubtful; see the notes after them.", "values": {"spontaneous_polarisation_μC_per_cm2": null, "switching_barrier_upper_bound_meV_per_atom": null, "polar_well_depth_upper_bound_meV_per_atom": null, "ideal_switching_field_upper_bound_MV_per_cm": null}, "structure": {"cell": {"a": 9.007, "b": 10.622, "c": 10.641, "alpha": 79.57, "beta": 64.62, "gamma": 64.59}, "sites": [["Ba", "1a", 0, 0, 0], ["Ba", "1a", -0.0202, 0.9268, 0.6556], ["Ba", "1a", 0.0643, 0.1371, 0.2728], ["Ba", "1a", 0.1602, 0.332, 0.84], ["Ba", "1a", 0.1733, 0.4689, 0.1727], ["Ba", "1a", 0.2986, 0.5133, 0.4324], ["Ba", "1a", 0.3932, 0.7207, 0.0558], ["Ba", "1a", 0.4093, 0.9215, 0.6488], ["Ba", "1a", 0.5027, 0.1258, 0.2655], ["Ba", "1a", 0.6323, 0.1729, 0.5311], ["Ba", "1a", 0.6625, 0.3238, 0.856], ["Ba", "1a", 0.7265, 0.5164, 0.4435], ["Ba", "1a", 0.8129, 0.6518, 0.7078], ["Ba", "1a", 0.8212, 0.7292, 0.0651], ["Ta", "1a", 0.0886, 0.2238, 0.5696], ["Ta", "1a", 0.312, 0.6158, 0.7481], ["Ta", "1a", 0.4059, 0.8236, 0.3522], ["Ta", "1a", 0.4842, 0.0419, 0.958], ["Ta", "1a", 0.7188, 0.4259, 0.1355], ["Ta", "1a", 0.9345, 0.8238, 0.3555], ["O", "1a", 0.0444, 0.757, 0.1625], ["O", "1a", 0.0629, 0.0976, 0.7326], ["O", "1a", 0.1309, 0.5811, 0.708], ["O", "1a", 0.14, 0.826, 0.3619], ["O", "1a", 0.1539, 0.2983, 0.3801], ["O", "1a", 0.1444, 0.792, 0.8286], ["O", "1a", 0.2495, 0.0081, 0.4444], ["O", "1a", 0.3347, -0.025, 0.9274], ["O", "1a", 0.2962, 0.5026, 0.9052], ["O", "1a", 0.3294, 0.1886, 0.557], ["O", "1a", 0.3234, 0.1962, 0.0821], ["O", "1a", 0.3462, 0.7317, 0.5378], ["O", "1a", 0.4271, 0.9153, 0.166], ["O", "1a", 0.4283, 0.444, 0.6239], ["O", "1a", 0.4964, 0.4307, 0.1338], ["O", "1a", 0.5231, 0.1556, 0.8021], ["O", "1a", 0.5175, 0.6407, 0.2605], ["O", "1a", 0.5368, 0.6213, 0.7149], ["O", "1a", 0.6174, 0.8238, 0.3449], ["O", "1a", 0.7063, 0.8659, 0.8731], ["O", "1a", 0.6578, 0.3495, 0.3242], ["O", "1a", 0.6949, 0.0293, 0.9948], ["O", "1a", 0.7335, 0.5574, 0.9745], ["O", "1a", 0.7642, 0.8891, 0.547], ["O", "1a", 0.8335, 0.0135, 0.2883], ["O", "1a", 0.8809, 0.2655, 0.0267], ["O", "1a", 0.8954, 0.4684, 0.1641], ["O", "1a", 0.8858, 0.209, 0.5529], ["O", "1a", 0.9556, 0.3857, 0.6783], ["O", "1a", 0.9594, 0.6332, 0.4192]], "relaxed_in": "r²SCAN", "starting_structure": "a guess, made by putting other elements into another crystal's structure, and relaxing or resizing it with learned potentials"}, "ground_state": {"method": "r²SCAN", "program": "dft", "energy_above_hull_meV_per_atom": 21, "magnetic_order": "ferromagnetic", "kind_of_order_is_decided_in_this_method": false}, "notes_on_the_results": {"notes": ["This run failed a check, so its figures are only in these notes, as calculated, and aren't given as values. The non-polar structure that was found is so distant that, without a firm path to it, it says little of the polar well.", "No polarisation or barrier is given. The reference is a non-polar structure halfway to the reversed crystal, but a point on the way to it came out with no gap, or one under 0.15 eV, which in a magnet may be a failing of the calculation. Each atom is taken straight to a nearby place of its kind in the reversed copy, so routes on which a group turns far, and most on which layers slide, aren't tried.", "Relaxed with its symmetry held, the reference has space group P-1, and came out 11.2 meV per atom above the crystal.", "With its own axes and origin, it has a = 8.805 Å, b = 10.585 Å, c = 10.649 Å, alpha = 80.39°, beta = 65.59° and gamma = 66.3°, with Ba at 2i (0.0306, 0.2921, 0.0995), Ba at 2i (0.1119, 0.9099, 0.3008), Ba at 2i (0.2425, 0.1747, 0.3525), Ba at 2i (0.2593, 0.4841, 0.4993), Ba at 2i (0.329, 0.0791, 0.694), Ba at 2i (0.3998, 0.7072, 0.9021), Ba at 2i (0.4057, 0.3563, 0.823), Ta at 1a (0, 0, 0), Ta at 1d (0.5, 0, 0), Ta at 2i (0.0969, 0.6003, 0.2074), Ta at 2i (0.2976, 0.7818, 0.6008), O at 2i (0.0411, 0.8167, 0.0922), O at 2i (0.0478, 0.8114, 0.643), O at 2i (0.0617, 0.2737, 0.6218), O at 2i (0.1235, 0.4435, 0.3179), O at 2i (0.142, 0.9075, 0.8201), O at 2i (0.1637, 0.524, 0.035), O at 2i (0.1687, 0.3485, 0.7426), O at 2i (0.2413, 0.0018, 0.0052), O at 2i (0.2529, 0.9701, 0.5267), O at 2i (0.3077, 0.6292, 0.1844), O at 2i (0.3105, 0.6197, 0.7283), O at 2i (0.3815, 0.1919, 0.0657), O at 2i (0.4116, 0.6762, 0.4407), O at 2i (0.4393, 0.9333, 0.1913) and O at 2i (0.4931, 0.2157, 0.3757).", "This reference did relax, but we give no depth for the polar well where a calculation on its route failed or is in doubt.", "The search found only far references, which take a large shear, or a shift of over 1.2 Å for some atom or 0.56 Å as a root mean square. A real crystal may well not switch by so long a route.", "The remaining notes are on the crystal's structure and ground state.", "The crystal's relaxation moved far from the starting structure.", "The magnetic order is undecided, since the lowest states are too close to rank with confidence."]}, "run_times": {"this_property": ["r²SCAN relaxation (50 atoms, 36 k-points, spin-polarised, 17 steps): 7.5 min on 16 vCPUs (Intel Xeon).", "r²SCAN single point (50 atoms, 72 k-points, spin-polarised): 1.8 min on 16 vCPUs (Intel Xeon).", "r²SCAN single point with band energies, 2 runs (50 atoms, 72 k-points, spin-polarised): 3.0 min (bands at 51 k-points) and 7.8 min (bands at 132 k-points) on 16 vCPUs (Intel Xeon).", "r²SCAN single point with Berry-phase polarisation, 5 runs (50 atoms, 3×3×3 k-mesh, spin-polarised): 59 s to 2.7 min each on 16 vCPUs (Intel Xeon), summing to 7.6 min.", "r²SCAN single point with Berry-phase polarisation, stopped by an error, 2 runs (50 atoms, 3×3×3 k-mesh, spin-polarised): 3.5 to 5.4 min each on 16 vCPUs.", "Together these used 9.8 vCPU-hours."]}}